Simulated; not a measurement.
{"formula": "CaTi(PO4)2", "space_group": "C2/c", "property": "infrared spectrum", "method": {"name": "r²SCAN, from the harmonic vibrations at Γ and the Born charges", "program": "dft", "known_error": "In our tests of r²SCAN on 200 measured infrared and Raman lines of 41 crystals, half of the frequencies were within 1.6% and nine in ten within 7%, soft ones worst, but no intensity was compared with a measurement."}, "notes": ["By symmetry, the optical modes are 16Ag + 17Bg, seen in Raman spectra alone; and 18Au + 18Bu, seen in infrared spectra alone.", "Only a few kinds of bond are examined in naming a mode's motion, so it may also stretch others.", "The lines are at their harmonic, transverse frequencies. Stability away from Γ wasn't calculated. Intensities are areas, averaged over directions and for a mole of the formula as it's written. A relative one has the largest as 100, and is null where symmetry forbids the line. Brackets give the direction of the field that is absorbed. Only the main shares of the kinetic energy are given.", "The remaining notes are on the crystal's structure and ground state.", "In a wide-gap oxide of Ti, V, Nb, Ta, Mo or W, the gap in r²SCAN is typically 0 to 15% below the measured edge of absorption, by our tests."], "structure": {"cell": {"a": 15.896, "b": 5.19, "c": 7.981, "beta": 117.79}, "sites": [["Ca", "4e", 0, 0.6664, 0.25], ["Ti", "4c", 0.25, 0.25, 0], ["P", "8f", 0.1371, 0.2339, 0.2511], ["O", "8f", 0.0405, 0.2819, 0.0874], ["O", "8f", 0.1385, 0.0269, 0.8477], ["O", "8f", 0.16, 0.4576, 0.3968], ["O", "8f", 0.2181, 0.2265, 0.1979]], "relaxed_in": "r²SCAN", "starting_structure": "a guess, made by putting other elements into another crystal's structure, and relaxing or resizing it with learned potentials"}, "values": {"infrared_active_lines": 36, "strongest_line_cm-1": 916, "its_intensity_km_per_mol": 2751, "total_intensity_km_per_mol": 14201, "highest_polar_longitudinal_frequency_cm-1": 1208, "lines": [{"frequency_cm-1": 94, "symmetry": "Ag", "relative_intensity": null, "raman_active": true, "kinetic_energy": "Ca 48%, O 47%"}, {"frequency_cm-1": 106, "symmetry": "Bu (⊥ b)", "relative_intensity": 0, "raman_active": false, "kinetic_energy": "O 43%, Ti 36%, P 20%"}, {"frequency_cm-1": 108, "symmetry": "Bg", "relative_intensity": null, "raman_active": true, "kinetic_energy": "O 80%, P 18%", "motion": "shifts PO₄ groups"}, {"frequency_cm-1": 126, "symmetry": "Bu (⊥ b)", "relative_intensity": 3, "raman_active": false, "kinetic_energy": "Ca 80%"}, {"frequency_cm-1": 126, "symmetry": "Au (∥ b)", "relative_intensity": 2, "raman_active": false, "kinetic_energy": "O 58%, Ca 16%, P 15%"}, {"frequency_cm-1": 139, "symmetry": "Au (∥ b)", "relative_intensity": 2, "raman_active": false, "kinetic_energy": "O 77%", "motion": "turns PO₄ groups"}, {"frequency_cm-1": 142, "symmetry": "Bg", "relative_intensity": null, "raman_active": true, "kinetic_energy": "O 71%, Ca 20%", "motion": "turns PO₄ groups"}, {"frequency_cm-1": 154, "symmetry": "Au (∥ b)", "relative_intensity": 0, "raman_active": false, "kinetic_energy": "Ca 49%, O 27%, Ti 22%"}, {"frequency_cm-1": 162, "symmetry": "Ag", "relative_intensity": null, "raman_active": true, "kinetic_energy": "O 72%, P 18%"}, {"frequency_cm-1": 162, "symmetry": "Bu (⊥ b)", "relative_intensity": 1, "raman_active": false, "kinetic_energy": "O 92%", "motion": "turns PO₄ groups"}, {"frequency_cm-1": 178, "symmetry": "Bg", "relative_intensity": null, "raman_active": true, "kinetic_energy": "Ca 80%, O 20%"}, {"frequency_cm-1": 181, "symmetry": "Ag", "relative_intensity": null, "raman_active": true, "kinetic_energy": "O 52%, Ca 40%"}, {"frequency_cm-1": 184, "symmetry": "Au (∥ b)", "relative_intensity": 1, "raman_active": false, "kinetic_energy": "O 65%, P 25%", "motion": "shifts PO₄ groups"}, {"frequency_cm-1": 187, "symmetry": "Bu (⊥ b)", "relative_intensity": 12, "raman_active": false, "kinetic_energy": "O 46%, Ca 36%"}, {"frequency_cm-1": 200, "symmetry": "Bg", "relative_intensity": null, "raman_active": true, "kinetic_energy": "Ca 60%, O 31%"}, {"frequency_cm-1": 207, "symmetry": "Ag", "relative_intensity": null, "raman_active": true, "kinetic_energy": "O 75%, P 23%", "motion": "shifts PO₄ groups"}, {"frequency_cm-1": 220, "symmetry": "Bu (⊥ b)", "relative_intensity": 14, "raman_active": false, "kinetic_energy": "O 61%, Ca 32%"}, {"frequency_cm-1": 224, "symmetry": "Bg", "relative_intensity": null, "raman_active": true, "kinetic_energy": "O 52%, Ca 33%"}, {"frequency_cm-1": 232, "symmetry": "Au (∥ b)", "relative_intensity": 2, "raman_active": false, "kinetic_energy": "Ti 42%, O 41%, P 17%"}, {"frequency_cm-1": 237, "symmetry": "Au (∥ b)", "relative_intensity": 2, "raman_active": false, "kinetic_energy": "O 90%", "motion": "turns PO₄ groups"}, {"frequency_cm-1": 256, "symmetry": "Bg", "relative_intensity": null, "raman_active": true, "kinetic_energy": "O 81%, P 18%"}, {"frequency_cm-1": 261, "symmetry": "Bu (⊥ b)", "relative_intensity": 0, "raman_active": false, "kinetic_energy": "O 90%", "motion": "turns PO₄ groups"}, {"frequency_cm-1": 265, "symmetry": "Ag", "relative_intensity": null, "raman_active": true, "kinetic_energy": "O 84%, P 16%"}, {"frequency_cm-1": 284, "symmetry": "Bu (⊥ b)", "relative_intensity": 8, "raman_active": false, "kinetic_energy": "Ti 48%, O 45%"}, {"frequency_cm-1": 286, "symmetry": "Ag", "relative_intensity": null, "raman_active": true, "kinetic_energy": "O 93%", "motion": "turns PO₄ groups"}, {"frequency_cm-1": 296, "symmetry": "Au (∥ b)", "relative_intensity": 31, "raman_active": false, "kinetic_energy": "O 53%, Ti 42%"}, {"frequency_cm-1": 298, "symmetry": "Bu (⊥ b)", "relative_intensity": 44, "raman_active": false, "kinetic_energy": "Ti 61%, O 26%"}, {"frequency_cm-1": 303, "symmetry": "Au (∥ b)", "relative_intensity": 22, "raman_active": false, "kinetic_energy": "Ti 55%, O 39%"}, {"frequency_cm-1": 311, "symmetry": "Bg", "relative_intensity": null, "raman_active": true, "kinetic_energy": "O 83%, P 16%"}, {"frequency_cm-1": 321, "symmetry": "Bg", "relative_intensity": null, "raman_active": true, "kinetic_energy": "O 88%"}, {"frequency_cm-1": 360, "symmetry": "Au (∥ b)", "relative_intensity": 3, "raman_active": false, "kinetic_energy": "O 72%, Ti 25%", "motion": "bends PO₄ groups"}, {"frequency_cm-1": 372, "symmetry": "Ag", "relative_intensity": null, "raman_active": true, "kinetic_energy": "O 83%, P 17%"}, {"frequency_cm-1": 410, "symmetry": "Bu (⊥ b)", "relative_intensity": 7, "raman_active": false, "kinetic_energy": "O 99%", "motion": "bends PO₄ groups"}, {"frequency_cm-1": 415, "symmetry": "Bg", "relative_intensity": null, "raman_active": true, "kinetic_energy": "O 97%", "motion": "bends PO₄ groups"}, {"frequency_cm-1": 418, "symmetry": "Ag", "relative_intensity": null, "raman_active": true, "kinetic_energy": "O 97%", "motion": "bends PO₄ groups"}, {"frequency_cm-1": 425, "symmetry": "Au (∥ b)", "relative_intensity": 7, "raman_active": false, "kinetic_energy": "O 96%", "motion": "bends PO₄ groups"}, {"frequency_cm-1": 439, "symmetry": "Ag", "relative_intensity": null, "raman_active": true, "kinetic_energy": "O 98%", "motion": "bends PO₄ groups"}, {"frequency_cm-1": 460, "symmetry": "Bu (⊥ b)", "relative_intensity": 21, "raman_active": false, "kinetic_energy": "Ti 53%, O 39%"}, {"frequency_cm-1": 465, "symmetry": "Bg", "relative_intensity": null, "raman_active": true, "kinetic_energy": "O 100%", "motion": "bends PO₄ groups"}, {"frequency_cm-1": 477, "symmetry": "Bu (⊥ b)", "relative_intensity": 4, "raman_active": false, "kinetic_energy": "O 90%", "motion": "bends PO₄ groups"}, {"frequency_cm-1": 485, "symmetry": "Au (∥ b)", "relative_intensity": 2, "raman_active": false, "kinetic_energy": "O 69%, Ti 23%", "motion": "bends PO₄ groups"}, {"frequency_cm-1": 518, "symmetry": "Bu (⊥ b)", "relative_intensity": 13, "raman_active": false, "kinetic_energy": "O 68%, P 29%", "motion": "bends PO₄ groups"}, {"frequency_cm-1": 532, "symmetry": "Au (∥ b)", "relative_intensity": 0, "raman_active": false, "kinetic_energy": "O 68%, P 18%", "motion": "bends PO₄ groups"}, {"frequency_cm-1": 539, "symmetry": "Ag", "relative_intensity": null, "raman_active": true, "kinetic_energy": "O 69%, P 31%", "motion": "bends PO₄ groups"}, {"frequency_cm-1": 551, "symmetry": "Bg", "relative_intensity": null, "raman_active": true, "kinetic_energy": "O 74%, P 25%", "motion": "bends PO₄ groups"}, {"frequency_cm-1": 569, "symmetry": "Ag", "relative_intensity": null, "raman_active": true, "kinetic_energy": "O 68%, P 31%", "motion": "bends PO₄ groups"}, {"frequency_cm-1": 577, "symmetry": "Bg", "relative_intensity": null, "raman_active": true, "kinetic_energy": "O 70%, P 30%", "motion": "bends PO₄ groups"}, {"frequency_cm-1": 582, "symmetry": "Au (∥ b)", "relative_intensity": 0, "raman_active": false, "kinetic_energy": "O 63%, P 28%", "motion": "bends PO₄ groups"}, {"frequency_cm-1": 582, "symmetry": "Bu (⊥ b)", "relative_intensity": 0, "raman_active": false, "kinetic_energy": "O 66%, P 24%", "motion": "bends PO₄ groups"}, {"frequency_cm-1": 636, "symmetry": "Bg", "relative_intensity": null, "raman_active": true, "kinetic_energy": "O 64%, P 36%", "motion": "bends PO₄ groups"}, {"frequency_cm-1": 650, "symmetry": "Ag", "relative_intensity": null, "raman_active": true, "kinetic_energy": "O 77%, P 23%", "motion": "bends PO₄ groups"}, {"frequency_cm-1": 650, "symmetry": "Bu (⊥ b)", "relative_intensity": 13, "raman_active": false, "kinetic_energy": "O 60%, P 28%", "motion": "bends PO₄ groups"}, {"frequency_cm-1": 697, "symmetry": "Au (∥ b)", "relative_intensity": 0, "raman_active": false, "kinetic_energy": "O 67%, P 16%, Ti 16%", "motion": "bends PO₄ groups"}, {"frequency_cm-1": 915, "symmetry": "Bu (⊥ b)", "relative_intensity": 30, "raman_active": false, "kinetic_energy": "O 58%, P 40%", "motion": "stretches P–O antisymmetrically"}, {"frequency_cm-1": 916, "symmetry": "Au (∥ b)", "relative_intensity": 100, "raman_active": false, "kinetic_energy": "O 58%, P 41%", "motion": "stretches P–O antisymmetrically"}, {"frequency_cm-1": 936, "symmetry": "Ag", "relative_intensity": null, "raman_active": true, "kinetic_energy": "O 65%, P 35%", "motion": "stretches P–O antisymmetrically"}, {"frequency_cm-1": 936, "symmetry": "Bg", "relative_intensity": null, "raman_active": true, "kinetic_energy": "O 64%, P 36%", "motion": "stretches P–O antisymmetrically"}, {"frequency_cm-1": 944, "symmetry": "Bu (⊥ b)", "relative_intensity": 51, "raman_active": false, "kinetic_energy": "O 65%, P 34%", "motion": "stretches P–O antisymmetrically"}, {"frequency_cm-1": 960, "symmetry": "Ag", "relative_intensity": null, "raman_active": true, "kinetic_energy": "O 68%, P 32%", "motion": "stretches P–O antisymmetrically"}, {"frequency_cm-1": 967, "symmetry": "Au (∥ b)", "relative_intensity": 8, "raman_active": false, "kinetic_energy": "O 59%, P 38%", "motion": "stretches P–O antisymmetrically"}, {"frequency_cm-1": 993, "symmetry": "Bg", "relative_intensity": null, "raman_active": true, "kinetic_energy": "O 97%", "motion": "stretches P–O symmetrically"}, {"frequency_cm-1": 1001, "symmetry": "Au (∥ b)", "relative_intensity": 0, "raman_active": false, "kinetic_energy": "O 93%", "motion": "stretches P–O"}, {"frequency_cm-1": 1009, "symmetry": "Bu (⊥ b)", "relative_intensity": 56, "raman_active": false, "kinetic_energy": "O 90%", "motion": "stretches P–O"}, {"frequency_cm-1": 1042, "symmetry": "Ag", "relative_intensity": null, "raman_active": true, "kinetic_energy": "O 94%", "motion": "stretches P–O"}, {"frequency_cm-1": 1125, "symmetry": "Bu (⊥ b)", "relative_intensity": 51, "raman_active": false, "kinetic_energy": "O 60%, P 40%", "motion": "stretches P–O antisymmetrically"}, {"frequency_cm-1": 1134, "symmetry": "Au (∥ b)", "relative_intensity": 3, "raman_active": false, "kinetic_energy": "O 59%, P 41%", "motion": "stretches P–O antisymmetrically"}, {"frequency_cm-1": 1146, "symmetry": "Bg", "relative_intensity": null, "raman_active": true, "kinetic_energy": "O 70%, P 29%", "motion": "stretches P–O antisymmetrically"}, {"frequency_cm-1": 1172, "symmetry": "Bg", "relative_intensity": null, "raman_active": true, "kinetic_energy": "O 59%, P 41%", "motion": "stretches P–O antisymmetrically"}, {"frequency_cm-1": 1204, "symmetry": "Ag", "relative_intensity": null, "raman_active": true, "kinetic_energy": "O 58%, P 42%", "motion": "stretches P–O antisymmetrically"}]}, "ground_state": {"method": "r²SCAN", "program": "dft", "energy_above_hull_meV_per_atom": 5, "magnetic_order": "none"}, "notes_on_the_results": {"notes": ["The Born charges, as means over directions and each element's atoms, are 2.56 for Ca, 5.40 for Ti, 4.26 for P and −2.06 for O. A line's dipole needn't follow from the mean Born charges, since their principal values run from 2.16 to 3.10 for Ca, from 4.31 to 6.34 for Ti and from −4.44 to −0.97 for O."]}, "run_times": {"this_property": ["r²SCAN DFPT Γ-point phonons, permittivity and Born charges with their ground state (24 atoms, 36 k-points, further k-points of its own for the field's response): 46 s on 16 vCPUs (Intel Xeon)."]}}